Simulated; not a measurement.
{"formula": "LaPdAl2Ge", "space_group": "I4mm", "property": "orbital make-up of the electronic states", "method": {"name": "r²SCAN, with Löwdin's projections of the states", "program": "our DFT code", "known_error": "In our tests on 61 crystals, our DFT code and VASP agreed within 0.05 eV on a centre and 1 point on a share nine times in ten, but another choice of orbitals often changes a share by 10 to 60% of itself, and typically moves a centre by 0.1 eV, or by 0.3 for an early metal's d and 0.7 for a metal's p."}, "notes": ["Our DFT code projects the states on free atoms' orbitals, made orthogonal by Löwdin's method, and our own script averages over energy, so counts and shares are approximate.", "A shell's centre is the mean energy of the middle 80% of its filled states, over all its element's atoms, and its marks are the means around their 10% and 90% points. Its count includes its share of the bonds, so a formally empty shell has one too.", "Energies are from the Fermi level, and states are counted down to −12 eV, or −17 for La 5d, Al 3p, Ge 4s and Ge 4p. A shell may have gaps between its marks, so its centre is a mean and needn't be a level. Weight in a distant band can pull a mark far out, and the centre too.", "Densities of states are of both spins, and are converged to about 5%, except beside narrow peaks and in dips. Those at the Fermi level are averaged over about 0.1 eV, so beside a steep edge they take in its tail.", "The rest of the states lies in shells that aren't named, such as most elements' outer s, or in no orbital, as between the atoms. Most metals' empty p shells aren't projected on, so their neighbours' counts and shares take in part of that weight.", "The d shell of La is wide enough to take in part of the neighbours' states, so its weight in the filled states and at the Fermi level can be too high.", "The f shell of La is empty in the free atom, so its count is mixed in from other states, and its weight in the filled states and at the Fermi level depends much on the projection."], "values": {"filled_shells": {"La 5d": {"electrons_per_atom": 2.2, "centre_eV": -2.57, "lower_mark_eV": -7.2, "upper_mark_eV": -0.4}, "La 4f": {"electrons_per_atom": 0.2, "centre_eV": -1.93, "lower_mark_eV": -5.3, "upper_mark_eV": -0.3}, "Pd 4d": {"electrons_per_atom": 9.3, "centre_eV": -4.1, "lower_mark_eV": -5.2, "upper_mark_eV": -2.7}, "Al 3p": {"electrons_per_atom": 2.0, "centre_eV": -3.4, "lower_mark_eV": -8.1, "upper_mark_eV": -0.7}, "Ge 4s": {"electrons_per_atom": 1.3, "centre_eV": -8.79, "lower_mark_eV": -10.2, "upper_mark_eV": -4.3}, "Ge 4p": {"electrons_per_atom": 2.8, "centre_eV": -3.03, "lower_mark_eV": -6.2, "upper_mark_eV": -1.1}}, "states_at_the_fermi_level_per_eV_per_atom": 0.26, "mean_states_per_eV_per_atom_in_ranges_from_the_fermi_level": {"−1.5 to 0 eV": 0.38, "−0.3 to 0 eV": 0.29, "0 to 0.3 eV": 0.24, "0 to 1.5 eV": 0.4}, "shares_at_the_fermi_level_percent": {"Al 3p": 33, "La 5d": 32, "Ge 4p": 11, "Pd 4d": 8, "La 4f": 4, "Ge 4s": 1, "the rest": 11}, "states_at_the_fermi_level_per_eV_per_atom_of_its_element": {"La 5d": 0.42, "La 4f": 0.056, "Pd 4d": 0.1, "Al 3p": 0.21, "Ge 4s": 0.01, "Ge 4p": 0.14}}, "structure": {"cell": {"a": 4.277, "c": 10.934}, "sites": [["La", "2a", 0, 0, 0], ["Pd", "2a", 0, 0, 0.3498], ["Al", "4b", 0, 0.5, 0.2389], ["Ge", "2a", 0, 0, 0.5805]], "relaxed_in": "r²SCAN", "starting_structure": "a guess, made by putting other elements into another crystal's structure, and relaxing or resizing it with learned potentials"}, "ground_state": {"method": "r²SCAN", "program": "our DFT code", "energy_above_hull_meV_per_atom": 0, "magnetic_order": "none"}, "notes_on_the_results": {"notes": ["Within 1.5 eV of the Fermi level the density of states, per eV and atom and averaged over about 0.1 eV, is highest (0.61) at +1.05 eV. Within 1.5 eV of the Fermi level it is lowest (0.23) at +0.25 eV."]}, "run_times": {"this_property": ["Our DFT code, r²SCAN single point with density of states (5 atoms, 9×9×9 k-mesh, 17×17×17 k-mesh for the density of states): 50 s on 4 vCPUs (AMD EPYC)."]}}